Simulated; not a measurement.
{"formula": "Sr3AuSi2", "space_group": "Pnma", "property": "plasma frequency and Fermi velocity", "method": {"name": "r²SCAN", "program": "The DFT code and BoltzTraP2 26.3.1", "known_error": "In our tests on 28 metals, its plasma frequencies missed the measured ones by 13% in the median and were mostly too high, most of all in the magnets Fe and FeSn, at 1.7 and 2.6 times the measured."}, "notes": ["BoltzTraP2 interpolated the bands from 396 irreducible k-points. The sums over the Fermi surface are at 300 K, without spin–orbit coupling. The plasma frequency is Drude's, unscreened. All electrons are taken to have one mean free path λ, which isn't calculated. Correlations that make electrons heavier are left out."], "values": {"plasma_frequency_eV": 1.83, "rms_fermi_velocity_1e5_m_per_s": 2.79, "resistivity_times_mean_free_path_1e-16_ohm_m2": 44.7, "lowest_plasma_frequency_eV": 0.69, "highest_plasma_frequency_eV": 2.94, "resistivity_times_mean_free_path_along_best_axis_1e-16_ohm_m2": 18.9, "resistivity_times_mean_free_path_along_worst_axis_1e-16_ohm_m2": 195}, "structure": {"cell": {"a": 12.526, "b": 4.419, "c": 12.852}, "sites": [["Sr", "4c", 0.0614, 0.25, 0.1224], ["Sr", "4c", 0.2002, 0.25, 0.8046], ["Sr", "4c", 0.3826, 0.25, 0.0548], ["Au", "4c", 0.1303, 0.25, 0.3674], ["Si", "4c", 0.2993, 0.25, 0.4828], ["Si", "4c", 0.4645, 0.25, 0.8138]], "relaxed_in": "r²SCAN", "starting_structure": "a guess, made by putting other elements into a known structure and scaling its cell"}, "ground_state": {"method": "r²SCAN", "program": "dft", "energy_above_hull_meV_per_atom": 98, "magnetic_order": "none"}, "notes_on_the_results": {"notes": ["The plasma frequency is 2.94 eV along b, 1.00 along a and 0.69 along c, with a root mean square of 1.83. On their own k-mesh, these sums have 0.49 states per eV and atom at the Fermi level.", "The resistivity times λ is 18.9 × 10⁻¹⁶ Ω m² along b, 109 along a and 195 along c, with a harmonic mean of 44.7."]}, "run_times": {"this_property": ["r²SCAN single point with band energies, 7 runs (24 atoms, 84 k-points): from 27 s (bands at 72 k-points) to 1.8 min (bands at 162 k-points) on 16 vCPUs, summing to 6.2 min.", "BoltzTraP2, band interpolation and Boltzmann transport, 4 runs (24 atoms): from 3 s (11 bands, 28 irreducible k-points) to 3 s (12 bands, 396 irreducible k-points) on 4 vCPUs (AMD EPYC), summing to 12 s.", "Together these used 1.7 vCPU-hours."]}}